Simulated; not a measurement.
{"title": "Diffusion of V through ZrB₂, as an interstitial", "series": ["Guests in ZrB₂, between the sites", "V in conducting borides, oxides and phosphides, between the sites"], "method": "Plane-wave PAW DFT in our DFT code, in a neutral periodic cell of the ideal crystal, of fixed size, at 0 K, with no zero-point energy or spin–orbit coupling. The learned potential PET-OMat-S 1.0 proposed starting structures, and gives none of the values. r²SCAN relaxed them with quicker settings: a 2×2×2 k-mesh, a smearing of 0.2 eV, coarser grids, larger cores for a host's late metals, and plane waves that fade out around 390 eV. r²SCAN's energies are single points at those structures, on a 5×5×5 mesh (interpolated from a coarser one) with that cutoff at 390 eV and a search for lower electronic and magnetic states, and are extrapolated from a smearing of 0.1 eV to none. PBEsol, RPBE and optB86b-vdW gave single points on the coarse mesh, with spin only where r²SCAN has moments and with those structures stretched to each one's own lattice, and take r²SCAN's correction for the mesh.", "search": "The potential found 11 forms and tried 68 paths between them. r²SCAN then made 19 relaxations, screened the saddles that could matter by single points, and made 8 climbing-image elastic bands, from bent starts. No saddle's vibrations were calculated. The search lets the guest push out a host atom that stays near, but adds no other defect to the ideal crystal. This is diffusion through the perfect lattice, while in a real film grain boundaries are often much faster.", "definitions": "The migration barrier is the highest saddle of the lowest path found on which the guest can travel without end, over the defect's lowest form. The highest saddle over the guest's own element is the solution energy plus the barrier. The guest comes from body-centred cubic V. A relaxation volume is by how much the defect would swell the crystal at a fixed shape (which the bulk modulus also assumes), and directions are on the conventional cell's three axes.", "known_errors": "Interstitials' barriers in compounds haven't been checked against measurements. In tests, a final mesh 1.6 times as dense moved 9 barriers by 0.01 eV on average (0.4% of their size, and 0.03 eV at most), and 21 vacancies' formation energies by 0.03 eV on average (1.4% of their size, and 0.13 eV at most). Cells of twice the size moved 14 barriers by 0.09 eV on average (3.0% of their size, and 0.39 eV at most), and 12 vacancies' formation energies by 0.07 eV on average (2.3% of their size, and 0.29 eV at most). VASP in our DFT code's place moved 7 barriers by 0.01 eV on average (0.3% of their size, and 0.02 eV at most), and 4 vacancies' formation energies by 0.01 eV on average (0.3% of their size, and 0.02 eV at most). The search can miss a lower path or form. Of 53 routes that a test searched again, twice as hard and with other potentials, 4 ended with a saddle or a resting form over 0.1 eV lower, and 2 with one that much higher, by up to 23% of the barrier. ", "host": {"name": "ZrB₂", "structure": "AlB₂ type", "space_group": "P6/mmm (191)", "r²SCAN lattice constants, Å": [3.168, 3.168, 3.551], "r²SCAN bulk modulus, GPa": 243, "supercell": "192 sites, at least 12.67 Å from their images", "formation energy, eV per atom": {"r²SCAN": -1.07, "PBEsol": -1.08, "RPBE": -1.0, "optB86b-vdW": -1.05}, "r²SCAN mean Bader charges, e": {"Zr": 1.65, "B": -0.83}, "r²SCAN chemical potentials, in eV from the pure elements'": {"Zr-rich": {"Zr": 0.0, "B": -1.6}, "B-rich": {"Zr": -3.2, "B": 0.0}}}, "values": {"migration barrier, eV": {"r²SCAN": 1.09, "PBEsol": 0.94, "RPBE": 1.1, "optB86b-vdW": 0.96}, "solution energy, eV": {"r²SCAN": 9.97, "PBEsol": 10.08, "RPBE": 9.78, "optB86b-vdW": 9.91}, "highest saddle over the guest's own element, eV": {"r²SCAN": 11.06, "PBEsol": 11.02, "RPBE": 10.88, "optB86b-vdW": 10.87}, "directions": "That barrier is for travel within the (0 0 1) plane or any equivalent.", "migration barrier in all three dimensions, eV": {"r²SCAN": 1.22, "PBEsol": 0.96, "RPBE": 1.22, "optB86b-vdW": 1.03}, "agreement": "r²SCAN, PBEsol, RPBE and optB86b-vdW put the migration barrier from 0.94 to 1.10 eV, a spread of 15% of r²SCAN's value."}, "rates": {"about": "Each is log₁₀ of a rate in s⁻¹, as ν exp(−E/kT) with that functional's energy. ν is 6.5 THz, the frequency in a sine-shaped well of the limiting hop's r²SCAN height, length and mass. That leaves out the entropy and the number of equivalent hops, which can add two or more decades, and an error of 0.1 eV is 0.75 decades at 400 °C.", "one interstitial's passages over the highest saddle": {"100 °C": {"r²SCAN": -1.9, "PBEsol": 0.1, "RPBE": -2.0, "optB86b-vdW": -0.2}, "400 °C": {"r²SCAN": 4.7, "PBEsol": 5.8, "RPBE": 4.6, "optB86b-vdW": 5.6}, "800 °C": {"r²SCAN": 7.7, "PBEsol": 8.4, "RPBE": 7.7, "optB86b-vdW": 8.3}}}, "the lowest form, in r²SCAN": {"form": "The guest lies off the sites, 1.09 Å from the nearest. Empty or shared site: Zr (1.1 Å from the guest). An atom of Zr lies off the sites, 1.9 Å from the guest.", "guest's nearest atoms' distances, Å": {"Zr": [1.9], "B": [2.09, 2.09, 2.09, 2.09, 2.09, 2.09]}, "guest's Bader charge, e": 0.57, "guest's Bader volume, Å³": 9.1, "guest's moment, μB": 0.0, "relaxation volume, Å³": 21.4, "atoms around the guest (x y z from it, Å)": "Zr 0.00 0.00 -1.90; B 1.64 0.95 0.87; B 0.00 1.90 0.87; B 0.00 -1.90 0.87; B -1.64 -0.95 0.87; B 1.64 -0.95 0.87; B -1.65 0.95 0.87; Zr 0.00 0.00 2.64; Zr 3.09 0.00 -1.09; Zr -1.55 2.68 -1.09; Zr 1.54 -2.68 -1.09; Zr -3.09 0.00 -1.09; Zr 1.55 2.68 -1.09; Zr -1.55 -2.68 -1.09"}, "the highest saddle, in r²SCAN": {"on a hop in which": "the guest moves 1.59 Å", "guest's nearest atoms' distances, Å": {"B": [1.86, 1.86, 2.3, 2.3], "Zr": [1.96]}, "guest's Bader charge, e": 0.37, "guest's Bader volume, Å³": 9.6, "guest's moment, μB": 0.36, "relaxation volume, Å³": 21.4, "atoms around the guest (x y z from it, Å)": "B 0.78 -1.26 -1.13; B -1.48 0.05 -1.13; Zr 0.71 1.23 1.35; B 2.11 -0.10 -0.90; B -1.14 1.78 -0.90; Zr -1.15 -2.00 0.92; B 2.06 1.76 -0.84; B 0.49 2.67 -0.84; Zr 0.48 0.84 -2.68; B 0.52 -0.92 2.69; B -1.06 -0.01 2.69; Zr 2.09 -1.88 0.92; Zr -2.67 0.88 0.92; B 0.55 -2.91 -0.91; B -2.80 -0.98 -0.91; Zr -1.08 -1.87 -2.63"}, "path": {"about": "Energies here are r²SCAN's with the quicker settings, over form A, which is the lowest with the final ones. These hops can be repeated without end, and each round advances the guest by 3.17 Å along [1 1 0] on average.", "forms": {"A": {"energy, eV": 0.0, "form": "The guest lies off the sites, 1.09 Å from the nearest. Empty or shared site: Zr (1.1 Å from the guest). An atom of Zr lies off the sites, 1.9 Å from the guest."}, "B": {"energy, eV": 0.92, "form": "The guest lies off the sites, 1.3 Å from the nearest."}}, "hops": [{"from": "A", "to": "B", "in which": "the guest moves 1.59 Å", "top, eV": 1.14}, {"from": "B", "to": "A", "in which": "the guest moves 1.59 Å", "top, eV": 1.14}]}, "run_times": ["r²SCAN relaxation of the perfect supercell, in our DFT code (192 atoms): 78 s on 16 vCPUs (AMD EPYC).", "r²SCAN single points at the full cutoff, on the fine mesh with a search for lower electronic states, and on the coarse mesh, in our DFT code (192 atoms): 706 s on 16 vCPUs (Intel Xeon).", "single points in PBEsol, RPBE, optB86b-vdW, in our DFT code (192 atoms): 275 s on 8 vCPUs (AMD EPYC).", "relaxations of a reference crystal or molecule in each functional, in our DFT code, 8 runs (1 to 36 atoms): 5 to 49 s each on 8 vCPUs (AMD EPYC).", "a search for forms and paths with the learned potential PET-OMat-S 1.0, which only proposes structures (193 atoms): 1,342 s on 8 vCPUs (Intel Xeon).", "a stretch of the search for the lowest path, which is many r²SCAN relaxations and elastic bands, in our DFT code (193 atoms): 897 s on one H100.", "r²SCAN single points at the full cutoff, on the fine mesh with a search for lower electronic states, and on the coarse mesh, in our DFT code, 4 runs (193 atoms): 25 to 34 s each on one H100.", "single points in PBEsol, RPBE, optB86b-vdW, in our DFT code (193 atoms): 39 s on one H100."]}